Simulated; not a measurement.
{"title": "Ordered monolayers of R–COOH (R = octadecyl) on bare Ru(10-10)", "method": "Plane-wave PAW DFT in VASP 6.6.1, at 0 K with no vibrations. rev-vdW-DF2 relaxed the structures, and r²SCAN+rVV10, optB88-vdW and BEEF-vdW are single points on those. The three vdW-DFs use VASP's recommended PAW datasets at 500 eV, and r²SCAN+rVV10 harder ones at 600 eV. The single points have real-space projectors, a dipole correction and on a metal a finer mesh of k-points than the relaxations. Smearing is Gaussian, of 0.15 eV on a metal and otherwise 0.03, and energies are extrapolated to none. At each density, rigid molecules with extended chains were packed from random starts, the learned potential PET-MAD-S with D3 relaxed and varied the best of those, and DFT relaxed the lowest few. The free molecule is the lowest of up to four conformers, with its chain extended.", "known_errors": "This kind of calculation missed our marks against measured monolayers, each of which was compared at its measured density, or else at the one with the lowest energy per molecule. For 33 layers the change of work function was off by 0.5 to 0.6 eV (69 to 87%, by the functional), mostly too negative, which is about as poor as guessing one value. Only 8 of those were measured from a clean face, and there rev-vdW-DF2 was off by 0.4 eV (56%). The tilts of 22 were off by 23° (109%), mostly too large. The thicknesses of 13 were off by 18%, and the densities of 18 by 19%, both mostly too small. The energies are unchecked. A second, harder search of 55 random layers found a packing over 0.1 eV lower for 3 of them, by up to 0.3 eV (16%). It moved their changes of work function, which depend strongly on the packing, by about 0.14 eV (12%) on average, and by up to 1.6 eV. Finer k-points moved 16 layers' energies by at most 0.02 eV (0.3% on average). The layer is a perfect crystal with at most three molecules in its cell, on a flat face. So small a cell can space the heads unevenly, which overstates a layer's crowding. A real layer has disordered chains, domains and pinholes, and may rebuild the face, as thiolates do on Cu, Ag and Au by binding adatoms. The search started from the stated form of the head, with acidic protons free to move, so another form may be lower. No barrier to forming the layer, or to its falling apart, was calculated. The energies leave out the entropy that a gas loses on binding, and any solvent, so they don't by themselves say which density forms. ", "face": {"name": "bare Ru(10-10)", "made": "The slab was cut from the bulk crystal, with 8 atomic layers. The lowest 4 are held at the bulk's places. It keeps the lattice constants of r²SCAN+rVV10, and was relaxed again in each layer's own cell.", "caveat": "In r²SCAN+rVV10 this slab is slightly lower with weak magnetic moments, which are probably an artefact of the functional. The values here are with no spin."}, "molecule": {"formula": "C₁₉H₃₈O₂", "smiles": "OC(=O)CCCCCCCCCCCCCCCCCC", "R": "octadecyl"}, "equation": "R–COOH → RCOO* + ½ H₂", "notation": "* marks what is on the face, and a negative energy is downhill from the clean face and the gas. A tilt is from the face's normal, and the thickness runs from the clean face's highest atom to each molecule's highest, both other than H, and is averaged over the cell's molecules. The change of work function is that of the vacuum level over the face, against that under the slab.", "layers": [{"molecules_per_nm²": 4.36, "area_per_molecule_Å²": 22.9, "molecules_in_the_cell": 1, "k_points": "9×9", "energy_of_the_equation_per_molecule_eV": {"rev-vdW-DF2": -3.33, "r²SCAN+rVV10": -3.48, "optB88-vdW": -4.04, "BEEF-vdW": -2.8}, "energy_per_area_in_rev-vdW-DF2_eV_per_nm²": -14.5, "change_of_work_function_eV": {"rev-vdW-DF2": -1.38, "r²SCAN+rVV10": -1.36, "optB88-vdW": -1.34, "BEEF-vdW": -1.19}, "work_function_of_the_clean_slab_eV": {"rev-vdW-DF2": 5.1, "r²SCAN+rVV10": 4.83, "optB88-vdW": 5.04, "BEEF-vdW": 4.96}, "tilt_of_each_tail_degrees": [40], "thickness_Å": 20.3, "gauche_bonds_within_the_cell's_tails": 0, "each_molecule's_bonds_to_the_face_Å": ["O–Ru 2.06, O–Ru 2.06"], "packings_relaxed_with_the_potential": 80, "DFT's_other_packings_above_it_eV_per_molecule": [0.0, 0.0]}, {"molecules_per_nm²": 3.49, "area_per_molecule_Å²": 28.7, "molecules_in_the_cell": 2, "k_points": "5×7", "energy_of_the_equation_per_molecule_eV": {"rev-vdW-DF2": -3.25, "r²SCAN+rVV10": -3.4, "BEEF-vdW": -2.74}, "energy_per_area_in_rev-vdW-DF2_eV_per_nm²": -11.3, "change_of_work_function_eV": {"rev-vdW-DF2": -1.24, "r²SCAN+rVV10": -1.21, "BEEF-vdW": -1.06}, "work_function_of_the_clean_slab_eV": {"rev-vdW-DF2": 5.04, "r²SCAN+rVV10": 4.83, "BEEF-vdW": 4.95}, "tilt_of_each_tail_degrees": [52, 52], "thickness_Å": 16.8, "gauche_bonds_within_the_cell's_tails": 0, "each_molecule's_bonds_to_the_face_Å": ["O–Ru 2.06, O–Ru 2.07", "O–Ru 2.06, O–Ru 2.08"], "packings_relaxed_with_the_potential": 80, "DFT's_other_packings_above_it_eV_per_molecule": [0.1, 0.25], "notes_on_the_results": {"doubts": ["optB88-vdW gave no energy, since one of its runs didn't converge or stopped."]}}], "between_the_densities": {"molecules_per_nm²_with_the_lowest_energy_per_molecule": {"rev-vdW-DF2": 4.36, "r²SCAN+rVV10": 4.36, "BEEF-vdW": 4.36}, "one_density_is_within_0.05_eV_of_the_lowest_in_every_method": true, "energy_of_each_added_molecule_eV": {"from 3.49 to 4.36 per nm²": {"rev-vdW-DF2": -3.6, "r²SCAN+rVV10": -3.8, "BEEF-vdW": -3.0}}, "note": "An added molecule's energy is a small difference between two layers, which magnifies their errors several times."}, "structure_of_one_layer": {"molecules_per_nm²": 4.36, "cell_Å": [[-2.697, 4.252, 0.0], [-2.697, -4.252, 0.0], [0.0, 0.0, 54.0]], "atoms_Å": ["Ru -2.70 -3.19 1.00 held", "Ru -1.35 -1.06 1.78 held", "Ru -4.05 1.06 3.34 held", "Ru -2.70 3.19 4.11 held", "Ru -2.70 1.07 5.72", "Ru -4.05 -1.07 6.51", "Ru -1.35 1.03 8.01", "Ru -2.71 -1.02 8.79", "Ru -2.70 1.06 1.00 held", "Ru -4.05 -1.06 1.78 held", "Ru -1.35 1.06 3.34 held", "Ru -2.70 -1.06 4.11 held", "Ru -2.70 -3.18 5.72", "Ru -1.35 -1.07 6.49", "Ru -4.05 1.05 8.02", "Ru -2.69 3.22 8.79", "O -2.92 -1.48 10.78", "C -4.04 -1.76 11.32", "O -5.18 -1.49 10.79", "C -4.05 -2.50 12.63", "C -2.67 -2.77 13.22", "C -2.75 -3.53 14.55", "C -1.38 -3.80 15.18", "C -1.46 -4.55 16.50", "C -0.10 -4.81 17.13", "C -0.18 -5.56 18.47", "C 1.19 -5.82 19.10", "C 1.11 -6.56 20.44", "C 2.47 -6.82 21.07", "C 2.40 -7.56 22.40", "C 3.76 -7.82 23.04", "C 3.68 -8.55 24.38", "C 5.04 -8.81 25.01", "C 4.95 -9.53 26.36", "C 6.32 -9.79 27.00", "C 6.22 -10.49 28.36", "C 7.59 -10.73 29.00", "H -4.57 -3.46 12.43", "H -4.70 -1.95 13.34", "H -2.13 -1.81 13.37", "H -2.07 -3.34 12.49", "H -3.28 -4.49 14.39", "H -3.37 -2.96 15.26", "H -0.75 -4.37 14.46", "H -0.86 -2.84 15.33", "H -1.99 -5.51 16.35", "H -2.09 -3.97 17.21", "H 0.43 -3.85 17.29", "H 0.53 -5.39 16.43", "H -0.80 -4.98 19.17", "H -0.71 -6.52 18.32", "H 1.81 -6.40 18.39", "H 1.72 -4.86 19.24", "H 0.48 -5.97 21.14", "H 0.58 -7.52 20.29", "H 3.00 -5.86 21.21", "H 3.10 -7.40 20.36", "H 1.77 -6.97 23.11", "H 1.87 -8.52 22.26", "H 4.29 -6.85 23.18", "H 4.39 -8.40 22.33", "H 3.05 -7.96 25.08", "H 3.15 -9.51 24.24", "H 5.58 -7.85 25.15", "H 5.67 -9.40 24.32", "H 4.33 -8.94 27.05", "H 4.42 -10.49 26.23", "H 6.94 -10.39 26.32", "H 6.85 -8.82 27.13", "H 5.59 -9.88 29.04", "H 5.69 -11.45 28.23", "H 7.50 -11.26 29.96", "H 8.12 -9.78 29.18", "H 8.23 -11.34 28.34"]}, "run_times": ["rev-vdW-DF2 relaxation of a molecule in VASP, with the learned potential PET-MAD-S choosing the steps, 2 runs (59 atoms): 527 to 528 s each on 32 vCPUs (AMD EPYC).", "single points of a molecule in VASP, in rev-vdW-DF2, optB88-vdW, BEEF-vdW (59 atoms): 360 s on 32 vCPUs (Intel Xeon).", "single points of a molecule in VASP, in r²SCAN+rVV10 (59 atoms): 431 s on 32 vCPUs (AMD EPYC).", "rev-vdW-DF2 relaxation of a molecule in VASP, with the learned potential PET-MAD-S choosing the steps (2 atoms): 160 s on 8 vCPUs (AMD EPYC).", "single points of a molecule in VASP, in rev-vdW-DF2, optB88-vdW, BEEF-vdW (2 atoms): 206 s on 8 vCPUs (AMD EPYC).", "single points of a molecule in VASP, in r²SCAN+rVV10 (2 atoms): 183 s on 8 vCPUs (AMD EPYC).", "search over packings with the learned potential PET-MAD-S and D3 (74 atoms): 674 s on 16 vCPUs (AMD EPYC).", "rev-vdW-DF2 relaxation in VASP, with the learned potential PET-MAD-S choosing the steps, 6 runs (74 to 156 atoms): 1,348 to 24,768 s each on 32 vCPUs (AMD EPYC, Intel Xeon).", "rev-vdW-DF2 relaxation in VASP, with the learned potential PET-MAD-S choosing the steps, 6 runs (16 to 40 atoms): 765 to 6,596 s each on 16 vCPUs (AMD EPYC, Intel Xeon).", "single points in VASP, in rev-vdW-DF2, optB88-vdW, BEEF-vdW, 5 runs (40 to 156 atoms): 2,736 to 12,465 s each on 32 vCPUs (AMD EPYC, Intel Xeon).", "single points in VASP, in rev-vdW-DF2, optB88-vdW, BEEF-vdW, 3 runs (16 to 40 atoms): 4,962 to 21,509 s each on 16 vCPUs (AMD EPYC, Intel Xeon).", "single points in VASP, in r²SCAN+rVV10, 3 runs (16 to 74 atoms): 6,159 to 12,990 s each on 32 vCPUs (AMD EPYC, Intel Xeon).", "single points in VASP, in rev-vdW-DF2, with spin, 2 runs (74 to 156 atoms): 1,903 to 4,062 s each on 32 vCPUs (AMD EPYC).", "search over packings with the learned potential PET-MAD-S and D3 (156 atoms): 1,063 s on 32 vCPUs (AMD EPYC).", "single points in VASP, with no result as it ran out of memory: 2,502 s on 16 vCPUs (Intel Xeon).", "single points in VASP, with no result as it passed its time limit: 39,604 s on 32 vCPUs (AMD EPYC).", "single points in VASP, in r²SCAN+rVV10 (156 atoms): 15,905 s on 60 vCPUs (Intel Xeon)."]}